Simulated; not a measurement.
{"formula": "Ca2AcRuO6", "space_group": "Pc", "property": "altermagnetism and spin splitting", "method": {"name": "r²SCAN", "program": "dft", "known_error": "Its classing of a given order agreed with a second analysis for all 137 antiferromagnets in our tests, so it is as sure as the calculated order and structure."}, "notes": ["In the calculated order, spins are opposed in all of the Ru–Ru pairs at 5.69 Å and in none at 5.74 Å. The real crystal's pattern can be another.", "The values leave out spin–orbit coupling.", "The remaining notes are on the crystal's structure and ground state.", "The magnetic orders were compared without spin–orbit coupling, which is strong on Ru, and can change which is lowest.", "r²SCAN can choose the wrong magnetic order, or give one to a crystal that really has none."], "caution": "The crystal's structure or ground state is in some doubt; see the notes after the results.", "structure": {"cell": {"a": 5.692, "b": 5.867, "c": 9.891, "beta": 124.69}, "sites": [["Ca", "2a", 0, 0.192, 0], ["Ca", "2a", 0.2665, 0.2499, 0.7494], ["Ac", "2a", 0.525, 0.2943, 0.4972], ["Ru", "2a", 0.7643, 0.248, 0.2464], ["O", "2a", 0.0815, 0.2071, 0.4773], ["O", "2a", 0.428, 0.28, 0.0194], ["O", "2a", 0.5398, 0.055, 0.2931], ["O", "2a", 0.6487, 0.4718, 0.8057], ["O", "2a", 0.8997, 0.0196, 0.6914], ["O", "2a", 0.9948, 0.4308, 0.1967]], "relaxed_in": "r²SCAN", "starting_structure": "a guess, made by putting other elements into another crystal's structure, and relaxing or resizing it with learned potentials"}, "values": {"is_altermagnet": false, "largest_spin_moment_within_a_sphere_μB": 1.59, "best_other_order_less_best_altermagnet_meV_per_magnetic_atom": -1.3}, "ground_state": {"method": "r²SCAN", "program": "dft", "energy_above_hull_meV_per_atom": 0, "magnetic_order": "antiferromagnetic"}, "notes_on_the_results": {"notes": ["It isn't an altermagnet, since a translation takes one spin's atoms to the other's, which makes the two spins' bands the same at every k-point. Of the orders that were searched, the best altermagnet lies 1.3 meV per Ru higher. The two oppose about the same shares of the near pairs of spins, so a list of orders by those shares may show them as one.", "The remaining notes are on the crystal's structure and ground state.", "Without a U, the gap in r²SCAN of a compound with moments on an open d shell can be several times too narrow."]}}